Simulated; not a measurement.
{"formula": "NH4Sc(NH3)F4", "space_group": "C2", "property": "Bader charges", "method": {"name": "r²SCAN+rVV10, with Bader's analysis of the density", "program": "our DFT code", "known_error": "In our tests on over 100 crystals, our DFT code's and VASP's mean charges of an element differed by 0.01 e in the median, and by about 0.3 e at most, in perchlorates, where our DFT code's match a calculation with all the electrons."}, "notes": ["Sites are numbered by element in the order of the structure's list, and are given only where an element's atoms differ by 0.05 e or more.", "A Bader charge is not an oxidation state: in a salt it's usually smaller, and in an alloy it also counts how the atoms share the space.", "Our own script averages the atoms' charges, and gives any maximum of the density on a bond between two like atoms of a non-metal or metalloid to those atoms.", "The remaining notes are on the crystal's structure and ground state.", "The gap in r²SCAN+rVV10 is typically 20 to 30% too narrow, by our tests."], "caution": "The crystal's structure or ground state is in some doubt; see the notes after the results.", "structure": {"cell": {"a": 10.205, "b": 6.719, "c": 7.66, "beta": 115.07}, "sites": [["Sc", "2a", 0, 0, 0], ["Sc", "2b", 0, 0.0038, 0.5], ["N", "4c", 0.0986, 0.5108, 0.3419], ["N", "4c", 0.2359, 0.0022, 0.053], ["H", "4c", 0.0195, 0.6031, 0.3443], ["H", "4c", 0.0601, 0.4368, 0.211], ["H", "4c", 0.1296, 0.4106, 0.4541], ["H", "4c", 0.1855, 0.5976, 0.3551], ["H", "4c", 0.2163, 0.6255, 0.8674], ["H", "4c", 0.217, 0.3833, 0.8597], ["H", "4c", 0.2367, 0.4956, 0.0597], ["F", "2a", 0, 0.2978, 0], ["F", "2a", 0, 0.714, 0], ["F", "4c", 0.0757, 0.011, 0.2922], ["F", "4c", 0.1335, 0.7901, 0.651], ["F", "4c", 0.1502, 0.2161, 0.6317]], "relaxed_in": "r²SCAN+rVV10", "starting_structure": "a guess, made by putting other elements into another crystal's structure, and relaxing or resizing it with learned potentials"}, "values": {"mean_charges_e": {"Sc": 2.22, "N": -1.21, "H": 0.48, "F": -0.79}, "charges_of_unlike_sites_e": {"N1": -1.17, "N2": -1.25, "H1": 0.48, "H2": 0.53, "H3": 0.51, "H4": 0.51, "H5": 0.45, "H6": 0.44, "H7": 0.42}, "mean_basin_volumes_Å3": {"Sc": 8.2, "N": 14.9, "H": 2.7, "F": 15.5}}, "ground_state": {"method": "r²SCAN+rVV10", "program": "our DFT code", "energy_above_hull_meV_per_atom": 0, "magnetic_order": "none"}, "notes_on_the_results": {"notes": ["The remaining notes are on the crystal's structure and ground state.", "The crystal's relaxation began in space group P1 with 28 atoms in the primitive cell, and ended within 0.03 Å of the higher symmetry of space group C2.", "Started from a learned potential's guess instead, DFT relaxes the crystal into another form, with space group P-1 and 8.72 Å³ per atom, which is 3 meV per atom lower."]}, "run_times": {"this_property": ["Our DFT code, r²SCAN+rVV10 single point with Bader charges (28 atoms, 168 k-points): 12 s on 16 vCPUs (AMD EPYC)."]}}